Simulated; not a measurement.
{"series": "The wires of Al (fcc) along [111]", "what_changes": "the diameter, and with it the cross-section's shape and any surplus element", "about": "These values are gathered from the members' own records, and the series may have further members that aren't given here. A pair of members is compared in the methods that have both. The methods disagree on it if two put it in opposite orders, each by more than any stated margin, and it's otherwise too close to tell if one is within that margin. Signs are counted likewise. A percentage is null where the mean size is within the margin. Agreement between methods doesn't show that they're right.", "quantities": [{"quantity": "the ballistic conductance per area along [111], in 1/(fΩ m²)", "methods_and_checks": ["Plane-wave DFT in VASP, for perfect, free-standing cuts through the crystal, relaxed in r²SCAN in their shortest repeat, and scaled to each other method's lattice. Sizes are nominal. The ballistic conductance counts the open channels at 300 K, and isn't a resistivity. It hasn't been checked against measurements."], "members": [{"member": "0.45 nm, of Al7", "note": "In PBEsol and RPBE the chemical potential is over 0.05 eV from the self-consistent run's Fermi level, so that run's k-points or smearing may be too coarse, and the work function may be as far off.", "r²SCAN": 0.969, "PBEsol": 0.951, "RPBE": 0.929}, {"member": "0.59 nm, of Al12", "note": "An atom moved by 1.5 Å from the ideal cut, so this has partly rebuilt itself, and may no longer have the named faces or the crystal's packing. In r²SCAN, PBEsol and RPBE it has a gap, so only thermal carriers conduct, and their number is very unsure, as these functionals usually underestimate gaps. The work function is then counted from within that gap.", "r²SCAN": 0.0006, "PBEsol": 0.0017, "RPBE": 0.0022}, {"member": "0.75 nm, of Al19", "r²SCAN": 0.609, "PBEsol": 0.773, "RPBE": 0.783}, {"member": "0.95 nm, of Al31", "r²SCAN": 0.746, "PBEsol": 0.914, "RPBE": 0.911}, {"member": "1.27 nm, of Al55", "r²SCAN": 0.634, "PBEsol": 0.639, "RPBE": 0.585}, {"member": "1.58 nm, of Al85", "r²SCAN": 0.686, "PBEsol": 0.821, "RPBE": 0.819}, {"member": "2.10 nm, of Al151", "r²SCAN": 0.682, "PBEsol": 0.735, "RPBE": 0.763}, {"member": "2.41 nm, of Al199", "r²SCAN": 0.585, "PBEsol": 0.622, "RPBE": 0.592}], "agreement": {"margin": 0.04, "all methods": {"on_each_member's_sign": {"agree": 7, "disagree": 0, "too_close_to_tell": 1}, "on_each_pair's_order": {"agree": 21, "disagree": 0, "too_close_to_tell": 7}}, "PBEsol against r²SCAN": {"on_each_member's_sign": {"agree": 7, "disagree": 0, "too_close_to_tell": 1}, "on_each_pair's_order": {"agree": 22, "disagree": 0, "too_close_to_tell": 6}, "mean_difference": 0.0681, "mean_absolute_difference_as_percent_of_the_mean_size": 11.8, "mean_absolute_difference_in_changes_between_members_as_percent_of_their_mean_size": 32.1}, "RPBE against r²SCAN": {"on_each_member's_sign": {"agree": 7, "disagree": 0, "too_close_to_tell": 1}, "on_each_pair's_order": {"agree": 21, "disagree": 0, "too_close_to_tell": 7}, "mean_difference": 0.0591, "mean_absolute_difference_as_percent_of_the_mean_size": 13.2, "mean_absolute_difference_in_changes_between_members_as_percent_of_their_mean_size": 38.8}}}, {"quantity": "the excess energy over the bulk and any surplus element, for the nominal surface, in J/m²", "methods_and_checks": ["Plane-wave DFT in VASP, for perfect, free-standing cuts through the crystal, relaxed in r²SCAN in their shortest repeat, and scaled to each other method's lattice. Sizes are nominal. The ballistic conductance counts the open channels at 300 K, and isn't a resistivity. It hasn't been checked against measurements."], "members": [{"member": "0.45 nm, of Al7", "note": "In PBEsol and RPBE the chemical potential is over 0.05 eV from the self-consistent run's Fermi level, so that run's k-points or smearing may be too coarse, and the work function may be as far off.", "r²SCAN": 1.29, "PBEsol": 1.33, "RPBE": 1.05}, {"member": "0.59 nm, of Al12", "note": "An atom moved by 1.5 Å from the ideal cut, so this has partly rebuilt itself, and may no longer have the named faces or the crystal's packing. In r²SCAN, PBEsol and RPBE it has a gap, so only thermal carriers conduct, and their number is very unsure, as these functionals usually underestimate gaps. The work function is then counted from within that gap.", "r²SCAN": 1.14, "PBEsol": 1.2, "RPBE": 0.91}, {"member": "0.75 nm, of Al19", "r²SCAN": 1.21, "PBEsol": 1.26, "RPBE": 0.98}, {"member": "0.95 nm, of Al31", "r²SCAN": 1.19, "PBEsol": 1.23, "RPBE": 0.95}, {"member": "1.27 nm, of Al55", "r²SCAN": 1.15, "PBEsol": 1.19, "RPBE": 0.92}, {"member": "1.58 nm, of Al85", "r²SCAN": 1.16, "PBEsol": 1.19, "RPBE": 0.92}, {"member": "2.10 nm, of Al151", "r²SCAN": 1.15, "PBEsol": 1.18, "RPBE": 0.92}, {"member": "2.41 nm, of Al199", "r²SCAN": 1.14, "PBEsol": 1.17, "RPBE": 0.91}], "agreement": {"margin": 0.03, "all methods": {"on_each_member's_sign": {"agree": 8, "disagree": 0}, "on_each_pair's_order": {"agree": 13, "disagree": 0, "too_close_to_tell": 15}}, "PBEsol against r²SCAN": {"on_each_member's_sign": {"agree": 8, "disagree": 0}, "on_each_pair's_order": {"agree": 15, "disagree": 0, "too_close_to_tell": 13}, "mean_difference": 0.04, "mean_absolute_difference_as_percent_of_the_mean_size": 3.4, "mean_absolute_difference_in_changes_between_members_as_percent_of_their_mean_size": 22.2}, "RPBE against r²SCAN": {"on_each_member's_sign": {"agree": 8, "disagree": 0}, "on_each_pair's_order": {"agree": 14, "disagree": 0, "too_close_to_tell": 14}, "mean_difference": -0.234, "mean_absolute_difference_as_percent_of_the_mean_size": 19.8, "mean_absolute_difference_in_changes_between_members_as_percent_of_their_mean_size": 9.8}}}]}